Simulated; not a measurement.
{"material": "P-4m2 InGaSb₂(001) [zincblende (100)] on I-4 ZnGa₂Te₄(001)", "family": "junctions of semiconductors and insulators", "design": {"substrate": "ZnGa2Te4", "film": "InGaSb2", "fit": 1}, "method": "One abrupt interface between two stoichiometric slabs in vacuum, at 0 K, with the film strained to the substrate. Indices are on the axes of each space group's standard setting. Each crystal was relaxed beforehand in r²SCAN+rVV10 in VASP. The learned potential PET-MAD ranked its faces and endings, and with D3 chose the arrangement, and but for magnetic metals and some other magnets set the film's thinning and inner displacements and each slab's far face, which DFT holds as they are. r²SCAN+rVV10 in our DFT code (PAW, 480 eV, dipole correction) relaxed up to 6 Å on each side of the interface, and the same atoms of each slab alone, for up to three pairs of endings. The values are those of the pair with the highest work of separation less the cost of its two cuts, which is the potential's less what the bare slabs gain in DFT. A further search with PET-MAD and D3 then tried InGaSb₂(001) with endings that keep alternate atoms of a plane, as on a chessboard. Its best pair of endings was relaxed in the same way, with its next if that was within 0.5 J/m², unless the potential put them over 1.5 J/m² behind the first search's best. They're ranked against single points of the first search's leading pair on that build, whose relaxed bare substrate they use where they share it. In that ranking the cuts' costs are from the bare slabs' DFT energies. Any lead of under 0.4 J/m² then counts as a tie, as does one against a further pair that rests on the cost of a slab whose two faces are unlike. Band edges are those of the unstrained bulk crystals in HSE06, plus any spin–orbit shift, lined up by the atoms' potentials in each slab's middle, and followed to the interface along any field there. The spin–orbit shifts of InGaSb₂ are HSE06's own, on that build. They're how far the whole zone's edges move, against the mean potential, when the coupling is turned on. The spin–orbit shifts of ZnGa₂Te₄ are from r²SCAN in VASP. A bare slab's levels follow its field only until a band edge reaches the Fermi level, but the dipole follows it all the way, as the joined cell's levels do.", "check_against_measurements": {"summary": "The valence offsets were compared with published measurements on 103 pairs, whatever face was measured, and the conduction offsets on 40, many of them derived from measured gaps. They were 0.91 and 0.93 eV off (root mean square). Half of the valence offsets were within 0.38 eV, but 19 missed by over 1 eV, and the worst by 3.9 eV. Sorted afterwards, those with a face that is said to be made neutral by a partly filled plane, or with a warning of a field, did no better than predicting no change, and those with a gap of over 6 eV were about 1.2 eV off. The work and the dipole are unchecked. About a fifth of the library was added after this comparison: most of its magnets, ordered alloys and semimetals, every crystal of over 24 atoms, and those with Pr, Nd or a noble gas.", "properties": {"valence offset": {"bar": "missed, with a mean error in a change of 0.92 eV, against a bar of 0.35 and 1.76 for predicting no change", "least_change_taken_as_resolved": "0.95 eV"}, "conduction offset": {"bar": "missed, with a mean error in a change of 0.70 eV, against a bar of 0.35 and 1.42 for predicting no change", "least_change_taken_as_resolved": "0.95 eV"}}}, "known_limit": "Our DFT code often warns that a k-mesh, which is shifted off Γ, lacks the crystal's symmetry. For 107 bulk crystals with that warning, the HSE06 gaps were within 0.1 eV of VASP's. Its effect on the slabs is untested.", "warnings": ["Under this face, InGaSb₂'s ordered cell has planes with unlike shares of In and Ga, where a random alloy's are alike. So its bare levels and the values belong to this ordering and ending, and needn't be the alloy's.", "InGaSb₂ is a small ordered cell, which stands for a crystal whose mixed atoms are usually disordered. Its gap and band edges may differ from a random one's by a few tenths of an eV.", "Nothing tests how far the two crystals would react in time, or whether this interface could be grown. Other faces, endings or oxygen contents can give very different values."], "caution": "Some of these results are doubtful; see the notes after them.", "substrate": {"formula": "ZnGa2Te4", "space_group": "I-4", "lattice_lengths_A": [5.977, 5.977, 11.822], "face": "(001)", "cells_in_the_ending": 2, "outer_planes_before_relaxing": "Ga, Te₄ at 1.4 Å, Zn₂Ga₂ at 3.0 Å", "on_the_relaxed_bare_face": "each element's outermost atom lies at a depth of 0.0 Å for Te, 0.4 Å for Ga and 1.5 Å for Zn", "hse06_gap_eV": 1.54, "r2scan_rvv10_gap_without_spin_orbit_coupling_eV": 1.39, "spin_orbit_coupling_included": true, "bare_ionisation_energy_eV": 5.35, "bare_electron_affinity_eV": 3.81}, "film": {"formula": "InGaSb2", "space_group": "P-4m2", "lattice_lengths_A": [4.445, 4.445, 6.388], "face": "(001)", "cells_in_the_ending": 2, "outer_planes_before_relaxing": "In, Sb₂ at 1.7 Å", "on_the_relaxed_bare_face": "each element's outermost atom lies at a depth of 0.0 Å for In, 2.5 Å for Sb and 4.1 Å for Ga", "note": "The lattice lengths are the unstrained crystal's, and the bare levels the strained film's.", "hse06_gap_eV": 0.08, "r2scan_rvv10_gap_without_spin_orbit_coupling_eV": 0.06, "spin_orbit_coupling_included": true, "bare_ionisation_energy_eV": 3.65, "bare_electron_affinity_eV": 3.57}, "fit": "4 cells of InGaSb₂(001) on 2 of ZnGa₂Te₄(001), with [1-10] along [100], in 71.5 Å² and 120 atoms; the film is strained by −4.9% and −4.9% in the plane and +5.0% along its normal", "values": {"valence_offset_eV": 1.25, "conduction_offset_eV": -0.21, "work_of_separation_J_per_m2": 1.24, "shortest_distance_across_A": 2.59, "interface_dipole_eV": -0.41, "alignment": "straddling (type I), with the lower conduction edge in InGaSb₂ and the higher valence edge in InGaSb₂"}, "standard_errors": {"work_of_separation_J_per_m2": 0.02, "valence_offset_eV": 0.02, "conduction_offset_eV": 0.02, "interface_dipole_eV": 0.23}, "definitions": {"valence_offset_eV": "The film's valence edge less the substrate's.", "conduction_offset_eV": "The film's conduction edge less the substrate's.", "work_of_separation_J_per_m2": "The energy to part the interface into two relaxed slabs, with the film still strained.", "shortest_distance_across_A": "The shortest distance between an atom of the substrate and one of the film.", "interface_dipole_eV": "How far joining raises the film's levels against the substrate's, from where a common vacuum level puts them.", "standard_errors": "Rough allowances for tied endings, a field in a slab, charge in r²SCAN's bands or a semimetal's gap on the k-mesh. They aren't statistical, and leave out the method's own error."}, "search": ["the learned potential PET-MAD, with D3's dispersion, relaxed 32 placings of 2 pairs of endings in its first search and 32 more in its further one, and has a work of separation of 1.30 J/m² for the reported placing", "ZnGa₂Te₄(001) is made neutral by a partly filled outer plane, and ends, before relaxing and in 2 cells of its face, in Ga, Te₄ at 1.4 Å, Zn₂Ga₂ at 3.0 Å", "InGaSb₂(001) is made neutral by a partly filled outer plane, and ends, before relaxing and in 2 cells of its face, in In, Sb₂ at 1.7 Å", "InGaSb₂'s indices are on its ordered cell's axes, and its (001) is the (100) face of its parent zincblende"], "other_endings": null, "bonding": "shortest distance across 2.59 Å (Sb–Ga, the film's atom first); contacts within 1.17 times their covalent radii and 0.7 Å of both atoms' shortest: Sb–Ga 2.8 per nm² at 2.59 Å, In–Te 5.6 per nm² at 2.83–2.93 Å", "structure": {"cell_A": [[5.977, 0.0, 0.0], [0.0, 11.955, 0.0], [0.0, 0.0, 64.0]], "symbols": "Ga Te Te Te Te Zn Ga Zn Ga Te Te Te Te Ga Ga Te Te Te Te Zn Ga Zn Ga Te Te Te Te Ga Ga Te Te Te Te Zn Ga Zn Ga Te Te Te Te Ga Ga Te Te Te Te Zn Ga Zn Ga Te Te Te Te Ga In Sb Sb Ga Ga Sb Sb In In Sb Sb Ga Ga Sb Sb In In Sb Sb Ga Ga Sb Sb In In Sb Sb Ga Ga Sb Sb In In Sb Sb Ga Ga Sb Sb In In Sb Sb Ga Ga Sb Sb In In Sb Sb Ga Ga Sb Sb In In Sb Sb Ga Ga Sb Sb In", "substrate_atoms": 56, "positions_from_the_learned_potential_A": [[2.9, 11.89, 6.73], [4.63, 10.31, 8.49], [1.33, 1.67, 8.5], [4.01, 4.97, 8.57], [1.99, 6.97, 8.56], [2.88, 2.99, 10.14], [5.97, 0.01, 10.04], [3.1, 8.97, 10.13], [0.0, 5.98, 10.16], [1.58, 10.53, 11.64], [4.39, 1.44, 11.65], [1.54, 4.6, 11.77], [4.43, 7.37, 11.76], [5.98, 2.99, 13.11], [5.98, 8.97, 13.11], [1.6, 1.41, 14.48], [4.38, 4.57, 14.48], [1.6, 7.39, 14.48], [4.38, 10.55, 14.48], [5.98, 5.98, 16.06], [2.99, 2.99, 16.06], [5.98, 11.95, 16.06], [2.99, 8.97, 16.06], [4.57, 1.6, 17.64], [1.41, 4.38, 17.64], [4.57, 7.57, 17.64], [1.41, 10.36, 17.64], [2.99, 5.98, 19.02], [2.99, 11.95, 19.02], [4.58, 4.4, 20.4], [1.39, 7.56, 20.4], [4.58, 10.37, 20.4], [1.39, 1.58, 20.4], [2.99, 8.97, 21.97], [5.98, 5.98, 21.97], [2.99, 2.99, 21.97], [5.98, 11.95, 21.97], [1.58, 4.58, 23.55], [4.4, 7.37, 23.55], [1.58, 10.56, 23.55], [4.4, 1.39, 23.55], [5.98, 8.97, 24.93], [5.98, 2.99, 24.93], [1.61, 7.37, 26.32], [4.4, 10.53, 26.36], [1.59, 1.43, 26.35], [4.38, 4.59, 26.32], [0.01, 0.0, 27.92], [2.88, 9.03, 27.89], [0.0, 5.98, 27.83], [3.11, 2.93, 27.89], [4.44, 7.44, 29.44], [1.66, 10.65, 29.52], [4.33, 1.31, 29.51], [1.54, 4.51, 29.44], [2.99, 5.98, 31.17], [1.9, 0.89, 57.27], [1.05, 4.04, 55.95], [4.9, 1.91, 55.98], [5.95, 5.99, 54.38], [2.99, 3.0, 54.37], [1.53, 1.45, 52.79], [4.45, 4.52, 52.79], [2.99, 11.95, 51.0], [0.0, 2.99, 51.0], [1.5, 4.48, 49.2], [4.48, 1.49, 49.2], [0.01, 5.98, 47.64], [3.0, 2.99, 47.64], [1.5, 1.49, 46.08], [4.49, 4.48, 46.08], [2.99, 11.95, 44.29], [0.0, 2.99, 44.29], [1.5, 4.48, 42.49], [4.48, 1.49, 42.49], [0.01, 5.98, 40.93], [3.0, 2.99, 40.93], [1.5, 1.49, 39.38], [4.49, 4.48, 39.38], [2.99, 11.95, 37.58], [0.0, 2.99, 37.58], [1.5, 4.46, 35.78], [4.51, 1.5, 35.79], [0.0, 5.97, 34.27], [2.89, 2.86, 34.22], [1.8, 1.1, 32.62], [4.44, 4.47, 32.74], [0.06, 2.75, 31.23], [1.9, 6.87, 57.27], [1.05, 10.01, 55.95], [4.9, 7.89, 55.98], [5.95, 0.01, 54.38], [2.99, 8.98, 54.37], [1.53, 7.43, 52.79], [4.45, 10.49, 52.79], [2.99, 5.97, 51.0], [0.0, 8.96, 51.0], [1.5, 10.45, 49.2], [4.48, 7.47, 49.2], [0.01, 11.95, 47.64], [3.0, 8.96, 47.64], [1.5, 7.47, 46.08], [4.49, 10.46, 46.08], [2.99, 5.97, 44.29], [0.0, 8.96, 44.29], [1.5, 10.45, 42.49], [4.48, 7.47, 42.49], [0.01, 11.95, 40.93], [3.0, 8.96, 40.93], [1.5, 7.47, 39.38], [4.49, 10.46, 39.38], [2.99, 5.97, 37.58], [0.0, 8.96, 37.58], [1.48, 10.44, 35.8], [4.48, 7.49, 35.78], [0.01, 11.95, 34.21], [3.09, 9.08, 34.22], [1.54, 7.48, 32.74], [4.19, 10.84, 32.63], [5.91, 9.2, 31.22]], "relaxed_positions_A": [[2.9, 11.89, 6.73], [4.63, 10.31, 8.49], [1.33, 1.67, 8.5], [4.01, 4.97, 8.57], [1.99, 6.97, 8.56], [2.88, 2.99, 10.14], [5.97, 0.01, 10.04], [3.1, 8.97, 10.13], [0.0, 5.98, 10.16], [1.58, 10.53, 11.64], [4.39, 1.44, 11.65], [1.54, 4.6, 11.77], [4.43, 7.37, 11.76], [5.98, 2.99, 13.11], [5.98, 8.97, 13.11], [1.6, 1.41, 14.48], [4.38, 4.57, 14.48], [1.6, 7.39, 14.48], [4.38, 10.55, 14.48], [5.98, 5.98, 16.06], [2.99, 2.99, 16.06], [5.98, 11.95, 16.06], [2.99, 8.97, 16.06], [4.57, 1.6, 17.64], [1.41, 4.38, 17.64], [4.57, 7.57, 17.64], [1.41, 10.36, 17.64], [2.99, 5.98, 19.02], [2.99, 11.95, 19.02], [4.58, 4.4, 20.4], [1.39, 7.56, 20.4], [4.58, 10.37, 20.4], [1.39, 1.58, 20.4], [2.99, 8.97, 21.97], [5.98, 5.98, 21.97], [2.99, 2.99, 21.97], [5.98, 11.95, 21.97], [1.58, 4.58, 23.55], [4.4, 7.37, 23.55], [1.58, 10.56, 23.55], [4.4, 1.39, 23.55], [5.98, 8.97, 24.93], [5.98, 2.99, 24.93], [1.6, 7.38, 26.3], [4.39, 10.52, 26.34], [1.59, 1.43, 26.34], [4.37, 4.58, 26.3], [0.0, -0.0, 27.93], [2.88, 9.02, 27.9], [0.0, 5.98, 27.84], [3.1, 2.93, 27.9], [4.44, 7.45, 29.44], [1.66, 10.65, 29.51], [4.32, 1.31, 29.51], [1.54, 4.51, 29.44], [2.99, 5.98, 31.19], [1.9, 0.89, 57.24], [1.05, 4.04, 55.92], [4.9, 1.91, 55.95], [5.95, 5.99, 54.35], [2.99, 3.0, 54.34], [1.53, 1.45, 52.76], [4.45, 4.52, 52.76], [2.99, 11.95, 50.96], [0.0, 2.99, 50.96], [1.5, 4.48, 49.17], [4.48, 1.49, 49.17], [0.01, 5.98, 47.61], [3.0, 2.99, 47.61], [1.5, 1.49, 46.05], [4.49, 4.48, 46.05], [2.99, 11.95, 44.26], [0.0, 2.99, 44.26], [1.5, 4.48, 42.46], [4.48, 1.49, 42.46], [0.01, 5.98, 40.9], [3.0, 2.99, 40.9], [1.5, 1.49, 39.34], [4.49, 4.48, 39.34], [2.99, 11.95, 37.55], [0.0, 2.99, 37.55], [1.5, 4.46, 35.77], [4.5, 1.5, 35.77], [0.0, 5.97, 34.27], [2.86, 2.85, 34.21], [1.77, 1.13, 32.57], [4.42, 4.48, 32.74], [0.02, 2.77, 31.25], [1.9, 6.87, 57.24], [1.05, 10.01, 55.92], [4.9, 7.89, 55.95], [5.95, 0.01, 54.35], [2.99, 8.98, 54.34], [1.53, 7.43, 52.76], [4.45, 10.49, 52.76], [2.99, 5.97, 50.96], [0.0, 8.96, 50.96], [1.5, 10.45, 49.17], [4.48, 7.47, 49.17], [0.01, 11.95, 47.61], [3.0, 8.96, 47.61], [1.5, 7.47, 46.05], [4.49, 10.46, 46.05], [2.99, 5.97, 44.26], [0.0, 8.96, 44.26], [1.5, 10.45, 42.46], [4.48, 7.47, 42.46], [0.01, 11.95, 40.9], [3.0, 8.96, 40.9], [1.5, 7.47, 39.34], [4.49, 10.46, 39.34], [2.99, 5.97, 37.55], [0.0, 8.96, 37.55], [1.48, 10.45, 35.77], [4.48, 7.49, 35.77], [0.0, 11.95, 34.18], [3.12, 9.09, 34.21], [1.55, 7.47, 32.74], [4.21, 10.82, 32.58], [5.95, 9.18, 31.25]], "largest_force_eV_per_A": 0.046}, "notes_on_the_results": {"warnings": ["The slab of ZnGa₂Te₄ carries a field, by which its levels are put 0.31 eV lower at the interface than in its middle. The values are less sure for that.", "ZnGa₂Te₄'s bare levels, and so the dipole, are those of its partly filled plane, and may be far from a real surface's. So may the line-up, where the crystals hardly bond.", "InGaSb₂'s bare levels, and so the dipole, are those of its partly filled plane, and may be far from a real surface's. So may the line-up, where the crystals hardly bond.", "Spin–orbit coupling may close or invert InGaSb₂'s gap, so its edges may be out by a few tenths of an eV.", "Alone, the slab of ZnGa₂Te₄ has rearranged, moving an atom of Ga by 1.7 Å. Its bare levels are that slab's, and the work is measured against it.", "Alone, the slab of InGaSb₂ has rearranged, moving an atom of In by 1.4 Å. Its bare levels are that slab's, and the work is measured against it.", "Another arrangement ties with the reported one, so its values could have come first.", "The comparison with measurements had no search of the whole zone, and took every spin–orbit shift from r²SCAN, so it doesn't test how the edges of InGaSb₂ are found here."], "why_null": "Values of other_endings that aren't known to be sound are left out."}, "run_times": ["structure search with the learned potential PET-MAD and D3 (120 atoms): 254 s on 16 vCPUs (AMD EPYC).", "r²SCAN+rVV10 potentials and edges of a bulk crystal in our DFT code, 2 runs (4 to 7 atoms): 4 to 7 s each on 16 vCPUs (AMD EPYC).", "HSE06 band edges of a bulk crystal in our DFT code, 2 runs (4 to 7 atoms): 6 to 13 s each on 16 vCPUs (AMD EPYC).", "r²SCAN+rVV10 relaxation of a slab in our DFT code, 5 runs (56 to 120 atoms): 79 to 464 s each on 16 vCPUs (AMD EPYC).", "r²SCAN+rVV10 single point of a slab in our DFT code, 5 runs (56 to 120 atoms): 33 to 296 s each on 16 vCPUs (AMD EPYC, Intel Xeon).", "structure search with the learned potential PET-MAD and D3 (120 atoms): 377 s on 16 vCPUs (AMD EPYC).", "r²SCAN+rVV10 single point of a slab in our DFT code, 3 runs (120 atoms): 125 to 249 s each on 16 vCPUs (AMD EPYC, Intel Xeon).", "r²SCAN+rVV10 single point of a slab in our DFT code, 4 runs (56 to 64 atoms): 42 to 134 s each on 8 vCPUs (AMD EPYC, Intel Xeon).", "potentials and band edges of a bulk crystal in our DFT code, in r²SCAN+rVV10, 2 runs (4 to 7 atoms): 3 to 5 s each on 16 vCPUs (AMD EPYC).", "r²SCAN+rVV10 relaxation of a slab in our DFT code, 4 runs (64 to 120 atoms): 55 to 634 s each on 16 vCPUs (AMD EPYC, Intel Xeon).", "energies of bare slabs, with their faces cut and relaxed, in the learned potential PET-MAD with D3, 2 runs (64 atoms): 23 to 24 s each on 4 vCPUs (Intel Xeon).", "HSE06 band edges of ZnGa₂Te₄, at listed points and over the zone, in our DFT code (7 atoms): 18 s on 16 vCPUs (Intel Xeon).", "HSE06 band edges of InGaSb₂, at listed points and over the zone, in our DFT code (4 atoms): 8 s on 16 vCPUs (AMD EPYC).", "HSE06 band edges of InGaSb₂ over the zone, without and with spin–orbit coupling, each started from r²SCAN, in our DFT code (4 atoms): 70 s on 16 vCPUs (Intel Xeon)."]}